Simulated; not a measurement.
{"formula": "VSe2", "space_group": "R3m", "property": "altermagnetism and spin splitting", "method": {"name": "r²SCAN+rVV10", "program": "dft", "known_error": "Its classing of a given order agreed with a second analysis for all 137 antiferromagnets in our tests, so it is as sure as the calculated order and structure."}, "notes": ["These values belong to the calculated collinear order, which may well not be the real one, and another order would have others.", "The remaining notes are on the crystal's structure and ground state.", "Without a U, the gap in r²SCAN+rVV10 of a compound with moments on an open d shell can be several times too narrow.", "r²SCAN+rVV10 can choose the wrong magnetic order, or give one to a crystal that really has none."], "caution": "The crystal's structure or ground state is in some doubt; see the notes after the results.", "structure": {"cell": {"a": 3.336, "c": 19.167}, "sites": [["V", "3a", 0, 0, 0], ["Se", "3a", 0, 0, 0.2509], ["Se", "3a", 0, 0, 0.416]], "relaxed_in": "r²SCAN+rVV10", "starting_structure": "a guess, made by putting other elements into another crystal's structure, and relaxing or resizing it with learned potentials"}, "values": {"is_altermagnet": false, "largest_spin_moment_within_a_sphere_μB": 1.05}, "ground_state": {"method": "r²SCAN+rVV10", "program": "dft", "energy_above_hull_meV_per_atom": 5, "magnetic_order": "antiferromagnetic", "kind_of_order_is_decided_in_this_method": false}, "notes_on_the_results": {"notes": ["In the calculated order, spins are parallel out to 5.78 Å, and opposed in half of the V–V pairs at 6.67 Å and in all at 7.46 Å. The real crystal's pattern can be another.", "It isn't an altermagnet, since a translation takes one spin's atoms to the other's, which makes the two spins' bands the same at every k-point. None of the orders that were searched is one.", "The remaining notes are on the crystal's structure and ground state.", "The magnetic order is undecided, since the lowest states are too close to rank with confidence.", "The gap depends on the order: in r²SCAN+rVV10 and on the same k-points, another state, with a net moment of 1.0 μB per formula unit, has a gap that is 0.11 eV narrower."]}}